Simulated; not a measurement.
{"series": "Pairs of C on a site of Al with a defect on a site of Al in α-Al2O3, at the charge 0", "what_changes": "the partner", "about": "These values are gathered from the members' own records, and the series may have further members that aren't given here. A pair of members is compared in the methods that have both. The methods disagree on it if two put it in opposite orders, each by more than any stated margin, and it's otherwise too close to tell if one is within that margin. Signs are counted likewise. A percentage is null where the mean size is within the margin. Agreement between methods doesn't show that they're right.", "quantities": [{"quantity": "the relaxation volume, in Å³", "methods_and_checks": ["Plane-wave PAW DFT, from supercells' stresses, with each method on its own lattice. Against measurements, and as a share of their mean size, HSE06 missed the volumes of 12 dopants in Si, Ge, GaAs and diamond by 20% on average, the pressure shifts of 16 levels in Si, Ge, GaAs and InP by 19%, and the traceless dipoles of 6 defects in Si and diamond by 26%, with every clear sign right. Most of those levels' shifts are largely the band's own. No other host was checked, and so no oxide or nitride."], "members": [{"member": "Ca on a site of Al", "HSE06": 13.4, "DD-r²SCAN": 12.9, "r²SCAN": 13.2}, {"member": "Ge on a site of Al", "HSE06": 1.4, "DD-r²SCAN": 0.9, "r²SCAN": 1.5}, {"member": "La on a site of Al", "HSE06": 19.9, "DD-r²SCAN": 19.7, "r²SCAN": 20.1}, {"member": "Mg on a site of Al", "HSE06": 5.5, "DD-r²SCAN": 5.0, "r²SCAN": 5.3}, {"member": "Si on a site of Al", "HSE06": -3.2, "DD-r²SCAN": -3.3, "r²SCAN": -3.0}, {"member": "Y on a site of Al", "HSE06": 13.7, "DD-r²SCAN": 13.4, "r²SCAN": 13.7}, {"member": "Zn on a site of Al", "HSE06": 6.5, "DD-r²SCAN": 6.0, "r²SCAN": 6.2}, {"member": "a vacancy of Al", "HSE06": 5.4, "DD-r²SCAN": 4.9, "HSEsol": 4.5}], "agreement": {"margin": 0.7, "all methods": {"on_each_member's_sign": {"agree": 8, "disagree": 0}, "on_each_pair's_order": {"agree": 26, "disagree": 0, "too_close_to_tell": 2}}, "DD-r²SCAN against HSE06": {"on_each_member's_sign": {"agree": 8, "disagree": 0}, "on_each_pair's_order": {"agree": 26, "disagree": 0, "too_close_to_tell": 2}, "mean_difference": -0.387, "mean_absolute_difference_as_percent_of_the_mean_size": 4.5, "mean_absolute_difference_in_changes_between_members_as_percent_of_their_mean_size": 2.0}, "r²SCAN against HSE06": {"on_each_member's_sign": {"agree": 7, "disagree": 0}, "on_each_pair's_order": {"agree": 20, "disagree": 0, "too_close_to_tell": 1}, "mean_difference": -0.0286, "mean_absolute_difference_as_percent_of_the_mean_size": 1.9, "mean_absolute_difference_in_changes_between_members_as_percent_of_their_mean_size": 2.6}}}]}